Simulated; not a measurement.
{"series": "Covers on the 1.11 nm (001) film of NiSi (MnP type) with both faces ending in Si that, as cut, lies 0.59 Å above the next layer, of Ni", "what_changes": "the element on its upper face, at 5.9 atoms per nm²", "about": "These values are gathered from the members' own records, and the series may have further members that aren't given here. A pair of members is compared in the methods that have both. The methods disagree on it if two put it in opposite orders, each by more than any stated margin, and it's otherwise too close to tell if one is within that margin. Signs are counted likewise. A percentage is null where the mean size is within the margin. Agreement between methods doesn't show that they're right.", "quantities": [{"quantity": "the change in the ballistic conductance along [010], in % of the bare film's", "methods_and_checks": ["Plane-wave DFT in VASP, for perfect, free-standing cuts through the crystal, relaxed in r²SCAN, and scaled to each other method's lattice. The cover has one atom in each repeat of the bare film, or 5.9 per nm². It's perfectly ordered, so it changes the bands but scatters nothing. Its atoms lie 3.3 Å apart, in rows that are 5.1 Å apart and run at 0° to [010] and 90° to [100]. Sizes are nominal. The ballistic conductance counts the open channels at 300 K, and isn't a resistivity. It hasn't been checked against measurements."], "members": [{"member": "Cl", "r²SCAN": 11.0, "PBEsol": 12.0, "RPBE": 10.0}, {"member": "F", "r²SCAN": 8.0, "PBEsol": 6.0, "RPBE": 6.0}, {"member": "H", "r²SCAN": 1.0, "PBEsol": 0.0, "RPBE": 2.0}, {"member": "N", "r²SCAN": 17.0, "PBEsol": 15.0, "RPBE": 13.0}, {"member": "O", "r²SCAN": -24.0, "PBEsol": -23.0, "RPBE": -24.0}], "agreement": {"margin": 3.0, "all methods": {"on_each_member's_sign": {"agree": 4, "disagree": 0, "too_close_to_tell": 1}, "on_each_pair's_order": {"agree": 8, "disagree": 0, "too_close_to_tell": 2}}, "PBEsol against r²SCAN": {"on_each_member's_sign": {"agree": 4, "disagree": 0, "too_close_to_tell": 1}, "on_each_pair's_order": {"agree": 8, "disagree": 0, "too_close_to_tell": 2}, "mean_difference": -0.6, "mean_absolute_difference_as_percent_of_the_mean_size": 11.5, "mean_absolute_difference_in_changes_between_members_as_percent_of_their_mean_size": 9.8}, "RPBE against r²SCAN": {"on_each_member's_sign": {"agree": 4, "disagree": 0, "too_close_to_tell": 1}, "on_each_pair's_order": {"agree": 8, "disagree": 0, "too_close_to_tell": 2}, "mean_difference": -1.2, "mean_absolute_difference_as_percent_of_the_mean_size": 13.1, "mean_absolute_difference_in_changes_between_members_as_percent_of_their_mean_size": 13.0}}}, {"quantity": "the change in the ballistic conductance along [100], in % of the bare film's", "methods_and_checks": ["Plane-wave DFT in VASP, for perfect, free-standing cuts through the crystal, relaxed in r²SCAN, and scaled to each other method's lattice. The cover has one atom in each repeat of the bare film, or 5.9 per nm². It's perfectly ordered, so it changes the bands but scatters nothing. Its atoms lie 3.3 Å apart, in rows that are 5.1 Å apart and run at 0° to [010] and 90° to [100]. Sizes are nominal. The ballistic conductance counts the open channels at 300 K, and isn't a resistivity. It hasn't been checked against measurements."], "members": [{"member": "Cl", "r²SCAN": 0.0, "PBEsol": 3.0, "RPBE": 4.0}, {"member": "F", "r²SCAN": 6.0, "PBEsol": 9.0, "RPBE": 10.0}, {"member": "H", "r²SCAN": -17.0, "PBEsol": -15.0, "RPBE": -11.0}, {"member": "N", "r²SCAN": -1.0, "PBEsol": 2.0, "RPBE": 2.0}, {"member": "O", "r²SCAN": 8.0, "PBEsol": 11.0, "RPBE": 13.0}], "agreement": {"margin": 3.0, "all methods": {"on_each_member's_sign": {"agree": 3, "disagree": 0, "too_close_to_tell": 2}, "on_each_pair's_order": {"agree": 8, "disagree": 0, "too_close_to_tell": 2}}, "PBEsol against r²SCAN": {"on_each_member's_sign": {"agree": 3, "disagree": 0, "too_close_to_tell": 2}, "on_each_pair's_order": {"agree": 8, "disagree": 0, "too_close_to_tell": 2}, "mean_difference": 2.8, "mean_absolute_difference_as_percent_of_the_mean_size": 43.8, "mean_absolute_difference_in_changes_between_members_as_percent_of_their_mean_size": 3.5}, "RPBE against r²SCAN": {"on_each_member's_sign": {"agree": 3, "disagree": 0, "too_close_to_tell": 2}, "on_each_pair's_order": {"agree": 8, "disagree": 0, "too_close_to_tell": 2}, "mean_difference": 4.4, "mean_absolute_difference_as_percent_of_the_mean_size": 68.8, "mean_absolute_difference_in_changes_between_members_as_percent_of_their_mean_size": 12.3}}}]}